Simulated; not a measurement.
{"formula": "Ir6CuGa5", "space_group": "Cmmm", "property": "orbital make-up of the electronic states", "method": {"name": "r²SCAN, with Löwdin's projections of the states", "program": "our DFT code", "known_error": "In our tests on 61 crystals, our DFT code and VASP agreed within 0.05 eV on a centre and 1 point on a share nine times in ten, but another choice of orbitals often changes a share by 10 to 60% of itself, and typically moves a centre by 0.1 eV, or by 0.3 for an early metal's d and 0.7 for a metal's p."}, "notes": ["Our DFT code projects the states on free atoms' orbitals, made orthogonal by Löwdin's method, and our own script averages over energy, so counts and shares are approximate.", "A shell's centre is the mean energy of the middle 80% of its filled states, over all its element's atoms, and its marks are the means around their 10% and 90% points. Its count includes its share of the bonds, so a formally empty shell has one too.", "Energies are from the Fermi level, and states are counted down to −12 eV, or −17 for Ga 4s and Ga 4p. A shell may have gaps between its marks, so its centre is a mean and needn't be a level. Weight in a distant band can pull a mark far out, and the centre too.", "Densities of states are of both spins, and are converged to about 5%, except beside narrow peaks and in dips. Those at the Fermi level are averaged over about 0.1 eV, so beside a steep edge they take in its tail.", "The rest of the states lies in shells that aren't named, such as most elements' outer s, or in no orbital, as between the atoms. Most metals' empty p shells aren't projected on, so their neighbours' counts and shares take in part of that weight.", "These states are calculated without spin–orbit coupling, which would split Ir 5d."], "values": {"filled_shells": {"Ir 5d": {"electrons_per_atom": 8.1, "centre_eV": -3.26, "lower_mark_eV": -6.1, "upper_mark_eV": -1.2}, "Cu 3d": {"electrons_per_atom": 9.7, "centre_eV": -2.6, "lower_mark_eV": -4.4, "upper_mark_eV": -1.0}, "Ga 4s": {"electrons_per_atom": 1.0, "centre_eV": -8.46, "lower_mark_eV": -11.0, "upper_mark_eV": -4.8}, "Ga 4p": {"electrons_per_atom": 2.2, "centre_eV": -5.21, "lower_mark_eV": -9.3, "upper_mark_eV": -1.9}}, "states_at_the_fermi_level_per_eV_per_atom": 0.2, "mean_states_per_eV_per_atom_in_ranges_from_the_fermi_level": {"−1.5 to 0 eV": 0.56, "−0.3 to 0 eV": 0.24, "0 to 0.3 eV": 0.18, "0 to 1.5 eV": 0.39}, "shares_at_the_fermi_level_percent": {"Ir 5d": 65, "Ga 4p": 15, "Cu 3d": 9, "Ga 4s": 2, "the rest": 9}, "states_at_the_fermi_level_per_eV_per_atom_of_its_element": {"Ir 5d": 0.26, "Cu 3d": 0.22, "Ga 4s": 0.008, "Ga 4p": 0.073}}, "structure": {"cell": {"a": 4.251, "b": 12.77, "c": 6.025}, "sites": [["Ir", "4k", 0, 0, 0.2557], ["Ir", "8n", 0, 0.3313, 0.249], ["Cu", "2b", 0.5, 0, 0], ["Ga", "2c", 0.5, 0, 0.5], ["Ga", "4i", 0, 0.161, 0], ["Ga", "4j", 0, 0.1676, 0.5]], "relaxed_in": "r²SCAN", "starting_structure": "a guess, made by putting other elements into another crystal's structure, and relaxing or resizing it with learned potentials"}, "ground_state": {"method": "r²SCAN", "program": "our DFT code", "energy_above_hull_meV_per_atom": 0, "magnetic_order": "none"}, "notes_on_the_results": {"notes": ["Within 1.5 eV of the Fermi level the density of states, per eV and atom and averaged over about 0.1 eV, is highest (0.91) at the lower end of that range. Within 1.5 eV of the Fermi level it is lowest (0.17) at +0.35 eV."]}, "run_times": {"this_property": ["Our DFT code, r²SCAN single point with density of states (12 atoms, 486 k-points, 2,816-point k-mesh for the density of states): 40 s on 16 vCPUs (AMD EPYC)."]}}